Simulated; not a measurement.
{"series": "Rh in place of Cu at the dislocations of Cu", "what_changes": "the dislocation", "about": "These values are gathered from the members' own records, and the series may have further members that aren't given here. A pair of members is compared in the methods that have both. The methods disagree on it if two put it in opposite orders, each by more than any stated margin, and it's otherwise too close to tell if one is within that margin. Signs are counted likewise. A percentage is null where the mean size is within the margin. Agreement between methods doesn't show that they're right.", "quantities": [{"quantity": "the binding energy at the best place found, in eV (positive for attraction)", "methods_and_checks": ["Plane-wave PAW DFT, on periodic arrays of dislocations 1 to 4 nm apart. PBEsol relaxed the structures, or RPBE those of Fe, Co and Ni, and the other methods are single points. This kind of calculation narrowly missed its check against measurements. r²SCAN gave 9 of 13 bindings within a factor of 1.5 (median error 18%), while H in Al, N in Fe, O in Ta and Ag in Al were 36 to 70% too weak. Differences between like cases had 13 of 16 signs right, but a median error of 53%, where 50% was allowed. That covers only the hosts Al, Fe, Ni, Cu, Ag, Ta and W."], "members": [{"member": "1/2⟨110⟩ 60° dislocation", "PBEsol": 0.09, "r²SCAN": 0.09, "RPBE": 0.06}, {"member": "1/2⟨110⟩ edge dislocation", "PBEsol": 0.08, "r²SCAN": 0.09, "RPBE": 0.03}], "agreement": {"margin": 0.03, "all methods": {"on_each_member's_sign": {"agree": 1, "disagree": 0, "too_close_to_tell": 1}, "on_each_pair's_order": {"agree": 0, "disagree": 0, "too_close_to_tell": 1}}, "r²SCAN against PBEsol": {"on_each_member's_sign": {"agree": 2, "disagree": 0}, "on_each_pair's_order": {"agree": 0, "disagree": 0, "too_close_to_tell": 1}, "mean_difference": 0.005, "mean_absolute_difference_as_percent_of_the_mean_size": 5.9, "mean_absolute_difference_in_changes_between_members_as_percent_of_their_mean_size": null}, "RPBE against PBEsol": {"on_each_member's_sign": {"agree": 1, "disagree": 0, "too_close_to_tell": 1}, "on_each_pair's_order": {"agree": 0, "disagree": 0, "too_close_to_tell": 1}, "mean_difference": -0.04, "mean_absolute_difference_as_percent_of_the_mean_size": 47.1, "mean_absolute_difference_in_changes_between_members_as_percent_of_their_mean_size": null}}}]}